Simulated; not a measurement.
{"title": "P dissolved in C49 TiSi₂, between its sites and at its vacancies", "series": ["Light impurities in C49 TiSi₂, at Si vacancies", "Light impurities in C49 TiSi₂, at Ti vacancies", "Light impurities in C49 TiSi₂, between the sites", "P in silicides, at vacancies", "P in silicides, between the sites"], "method": "Plane-wave PAW DFT in VASP 6.6.1, in a neutral periodic cell of the ideal crystal, of fixed size, with no spin–orbit coupling. The supercells have no spin, though PBEsol tested the guest's main structures for a moment. The learned potentials PET-OMat-S 1.0 and PET-MAD-S 1.6 proposed structures and shaped the optimiser's steps, and give none of the values. r²SCAN relaxed them with quicker settings: a coarse 2×2×2 k-mesh, a smearing of 0.2 eV, a cutoff of 400 eV, and softer PAW datasets, some with fewer semicore shells. Those also gave the guest's force constants, by central differences with the host held still. Its final energies are single points at 500 eV, with the recommended or harder datasets, on a 5×5×5 mesh in the coarse mesh's density (Harris's energy), extrapolated from a smearing of 0.1 eV to none. For those each structure was given any symmetry that it had within 0.1 Å, and stretched to those datasets' lattice, which was relaxed at 800 eV. r²SCAN+rVV10, PBEsol and RPBE gave single points at those structures on the coarse mesh, stretched to each one's own lattice (for r²SCAN+rVV10 only to first order, by the pressure), and take r²SCAN's correction for the mesh and its force constants. Each relaxed its own gases and elements.", "search": "Each potential relaxed the guest from starts all over the crystal and within 2.8 Å of each vacancy, and shook the lowest forms. Forms with a neighbour of another element in the vacancy, and the guest at that neighbour's site, were also sought. r²SCAN screened the unlike low ones by single points, and relaxed the likeliest. A lower form can be missed, and the guest meets no other defect or guest. Twenty random cases were searched again, harder and from another seed but with the same potentials. They gave no lower interstitial, and one trap that was 0.04 eV lower. ", "definitions": "A solution energy is that of putting one guest atom in the crystal, in the lowest form found, and is positive where that costs energy. It's static unless it has the zero-point energies, of the guest and the gas alone. At a vacancy the guest may take the empty site or lie beside it, and the removed atom joins its own pure element (diamond-cubic Si; hexagonal close-packed Ti), so those energies are lower in a crystal that is poor in that element, and the sites are not for one equilibrium. A binding energy is that gained when an interstitial guest meets a vacancy that is already there. A solubility is the guests per host atom in equilibrium with 1 bar of each named gas, for an ideal gas and guests that don't meet. Above about −2 it only says how far the guest's activity must fall for the solution to be dilute, and any compound that the guest forms with the host would cap it. Values at a temperature count the guest's own harmonic vibrations and its equivalent places, but not the host's vibrations, expansion, melting or changes of phase, which can be worth a decade or two. A relaxation volume is the defect's swelling of the crystal at a fixed shape: the rise in the cell's pressure times its volume, over the bulk modulus for an even scaling of the perfect crystal. A free crystal's can differ much where the crystal is anisotropic or its atoms shift under pressure, and a small one even in sign. The strain energy is roughly what the even swelling would release, and hasn't been taken off.", "known_errors": "We found no sound measurement for this sort of guest and host, so these values are unchecked. In tests, a still finer mesh moved solution and binding energies by up to 0.07 eV (6%) in eight cases, harder datasets at 600 eV by up to 0.04 eV (1%) in six, and a self-consistent density moved five solution energies by up to 0.03 eV (1%). Seventeen metals' vacancies were within 3% of a second program's. The fine mesh's own correction can be 0.6 eV (20 to 60%), so the other methods, which borrow it, aren't wholly independent. The cell's size wasn't tested. Relaxation volumes come from the coarse mesh, and were up to 12% off for five interstitials, and probably about 20% for copper's vacancy, though one doubtful test gave 50%.", "doubts": ["Some of these results are doubtful; see the notes after them."], "host": {"name": "C49 TiSi₂", "structure": "ZrSi₂ type (C49)", "space_group": "Cmcm (63)", "r²SCAN lattice constants, Å": [3.53, 13.537, 3.567], "r²SCAN bulk modulus, under a uniform stretch with no relaxation, GPa": 145, "supercell": "120 sites, about 13 Å or more from their images", "formation energy, eV per atom": {"r²SCAN": -0.54, "r²SCAN+rVV10": -0.57, "PBEsol": -0.67, "RPBE": -0.52}, "r²SCAN mean Bader charges, e": {"Ti": 1.23, "Si": -0.61}}, "forms": {"as an interstitial": {"solution energy, eV": {"from P₂ gas": {"static": {"r²SCAN": 3.49, "r²SCAN+rVV10": 3.35, "PBEsol": 3.2, "RPBE": 3.55}, "with zero-point energies": {"r²SCAN": 3.52, "r²SCAN+rVV10": 3.38, "PBEsol": 3.23, "RPBE": 3.58}}, "from PH₃, leaving H₂": {"static": {"r²SCAN": 4.46, "r²SCAN+rVV10": 4.33, "PBEsol": 4.28, "RPBE": 4.35}, "with zero-point energies": {"r²SCAN": 4.28, "r²SCAN+rVV10": 4.14, "PBEsol": 4.09, "RPBE": 4.18}}}, "agreement": "r²SCAN, r²SCAN+rVV10, PBEsol and RPBE put the static solution energy from P₂ gas from 3.20 to 3.55 eV, a spread of 10% of r²SCAN's value.", "log₁₀ of the solubility in this form": {"under P₂": {"100 °C": {"r²SCAN": -52.2, "r²SCAN+rVV10": -50.3, "PBEsol": -48.3, "RPBE": -52.9}, "400 °C": {"r²SCAN": -30.9, "r²SCAN+rVV10": -29.9, "PBEsol": -28.8, "RPBE": -31.3}, "800 °C": {"r²SCAN": -20.9, "r²SCAN+rVV10": -20.3, "PBEsol": -19.6, "RPBE": -21.2}}, "under PH₃ and H₂": {"100 °C": {"r²SCAN": -58.5, "r²SCAN+rVV10": -56.7, "PBEsol": -56.0, "RPBE": -57.1}, "400 °C": {"r²SCAN": -32.0, "r²SCAN+rVV10": -31.0, "PBEsol": -30.6, "RPBE": -31.2}, "800 °C": {"r²SCAN": -19.5, "r²SCAN+rVV10": -18.9, "PBEsol": -18.6, "RPBE": -19.0}}}, "r²SCAN's lowest form": {"form": "The guest is on a site of Si, 0.16 Å from its centre. An atom of Si (4.0 Å from the guest) lies off the sites, or shares one.", "guest's nearest atoms' distances, Å": {"Si": [2.36, 2.44], "Ti": [2.58, 2.58, 2.6, 2.6, 2.7, 2.7]}, "guest's Bader charge, e": -1.42, "guest's Bader volume, Å³": 19.0, "quanta of the guest's vibrations, meV": [32, 35, 40], "relaxation volume, Å³": 18.0, "strain energy of the fixed cell, eV": 0.09, "atoms around the guest (x y z from it, Å)": "Si 0.00 1.48 1.84; Si 0.00 1.74 -1.70; Ti 1.71 -0.82 -1.75; Ti -1.71 -0.82 -1.75; Ti 1.73 -0.77 1.78; Ti -1.73 -0.77 1.78; Ti -1.76 2.04 0.05; Ti 1.76 2.04 0.05; Si 0.00 -2.89 -1.47; Si -1.81 -2.79 0.08; Si 1.81 -2.79 0.08; Si 0.00 -2.78 1.83"}, "other low forms": [{"static energy over that form, eV": {"r²SCAN": 0.06, "r²SCAN+rVV10": 0.07, "PBEsol": 0.06, "RPBE": 0.04}, "in r²SCAN": {"form": "The guest is on a site of Si, 0.38 Å from its centre. An atom of Si (2.2 Å from the guest) lies off the sites, or shares one.", "guest's nearest atoms' distances, Å": {"Si": [2.23, 2.35, 2.35], "Ti": [2.42, 2.65, 2.65, 2.81]}, "guest's Bader charge, e": -1.48, "guest's Bader volume, Å³": 17.7, "quanta of the guest's vibrations, meV": [28, 35, 50], "relaxation volume, Å³": 20.0, "strain energy of the fixed cell, eV": 0.11, "atoms around the guest (x y z from it, Å)": "Si -2.09 0.76 0.00; Si 1.46 0.03 1.84; Si 1.46 0.03 -1.84; Ti 1.42 -1.96 0.00; Ti -0.39 1.97 1.73; Ti -0.39 1.97 -1.73; Ti -2.13 -1.84 0.00; Si 1.41 2.67 0.00; Si -2.17 -0.04 2.10; Si -2.17 -0.04 -2.10; Si -0.38 -2.57 -1.80; Si -0.38 -2.57 1.80; Si 3.19 0.04 0.00"}}, {"static energy over that form, eV": {"r²SCAN": 0.12, "r²SCAN+rVV10": 0.13, "PBEsol": 0.11, "RPBE": 0.09}, "in r²SCAN": {"form": "The guest is on a site of Si, 0.35 Å from its centre. An atom of Si (2.2 Å from the guest) lies off the sites, or shares one.", "guest's nearest atoms' distances, Å": {"Si": [2.23, 2.36, 2.36], "Ti": [2.44, 2.65, 2.65, 2.77]}, "guest's Bader charge, e": -1.47, "guest's Bader volume, Å³": 17.7, "quanta of the guest's vibrations, meV": [29, 34, 49], "relaxation volume, Å³": 19.9, "strain energy of the fixed cell, eV": 0.11, "atoms around the guest (x y z from it, Å)": "Si 0.00 0.79 2.08; Si -1.81 0.05 -1.51; Si 1.81 0.05 -1.51; Ti 0.00 -1.94 -1.48; Ti 1.72 1.98 0.37; Ti -1.72 1.98 0.37; Ti 0.00 -1.82 2.09; Si -2.10 -0.01 2.16; Si 2.10 -0.01 2.16; Si 0.00 2.71 -1.44; Si -1.79 -2.56 0.34; Si 1.79 -2.56 0.34; Si 0.00 0.05 -3.25"}}]}, "at the Si vacancy": {"site": "Si has 2 kinds of site, and its lowest vacancy found is on the Wyckoff site 4c with or without the guest.", "lone vacancy's formation energy, eV": {"r²SCAN": 0.69, "r²SCAN+rVV10": 0.8, "PBEsol": 1.13, "RPBE": 0.7}, "solution energy, with the making of the vacancy, eV": {"from P₂ gas": {"static": {"r²SCAN": -1.03, "r²SCAN+rVV10": -1.2, "PBEsol": -1.21, "RPBE": -0.66}, "with zero-point energies": {"r²SCAN": -1.0, "r²SCAN+rVV10": -1.17, "PBEsol": -1.18, "RPBE": -0.62}}, "from PH₃, leaving H₂": {"static": {"r²SCAN": -0.06, "r²SCAN+rVV10": -0.22, "PBEsol": -0.14, "RPBE": 0.15}, "with zero-point energies": {"r²SCAN": -0.24, "r²SCAN+rVV10": -0.41, "PBEsol": -0.32, "RPBE": -0.02}}}, "binding energy, eV": {"static": {"r²SCAN": 5.22, "r²SCAN+rVV10": 5.35, "PBEsol": 5.54, "RPBE": 4.9}, "with zero-point energies": {"r²SCAN": 5.21, "r²SCAN+rVV10": 5.35, "PBEsol": 5.54, "RPBE": 4.9}}, "agreement": "r²SCAN, r²SCAN+rVV10, PBEsol and RPBE put the static binding energy from 4.90 to 5.54 eV, a spread of 12% of r²SCAN's value.", "log₁₀ of the vacancies per host atom that would trap half of the guests": {"100 °C": {"r²SCAN": -70.5, "r²SCAN+rVV10": -72.3, "PBEsol": -74.9, "RPBE": -66.2}, "400 °C": {"r²SCAN": -39.0, "r²SCAN+rVV10": -40.0, "PBEsol": -41.5, "RPBE": -36.6}, "800 °C": {"r²SCAN": -24.4, "r²SCAN+rVV10": -25.0, "PBEsol": -25.9, "RPBE": -22.8}}, "in r²SCAN": {"form": "The guest is on a site of Si, 0.12 Å from its centre.", "guest's nearest atoms' distances, Å": {"Si": [2.36, 2.36], "Ti": [2.57, 2.57, 2.57, 2.57, 2.71, 2.71]}, "guest's Bader charge, e": -1.46, "guest's Bader volume, Å³": 18.7, "quanta of the guest's vibrations, meV": [33, 36, 42], "relaxation volume, Å³": -1.2, "strain energy of the fixed cell, eV": 0.0, "atoms around the guest (x y z from it, Å)": "Si 0.00 1.52 -1.80; Si 0.00 1.52 1.80; Ti 1.74 -0.73 1.74; Ti 1.74 -0.73 -1.74; Ti -1.74 -0.73 1.74; Ti -1.74 -0.73 -1.74; Ti -1.76 2.06 0.00; Ti 1.76 2.06 0.00; Si -1.76 -2.74 0.00; Si 1.76 -2.74 0.00; Si 0.00 -2.74 1.78; Si 0.00 -2.74 -1.78"}}, "at the Ti vacancy": {"lone vacancy's formation energy, eV": {"r²SCAN": 2.93, "r²SCAN+rVV10": 2.99, "PBEsol": 2.92, "RPBE": 2.6}, "solution energy, with the making of the vacancy, eV": {"from P₂ gas": {"static": {"r²SCAN": 3.61, "r²SCAN+rVV10": 3.47, "PBEsol": 3.1, "RPBE": 3.37}, "with zero-point energies": {"r²SCAN": 3.63, "r²SCAN+rVV10": 3.49, "PBEsol": 3.12, "RPBE": 3.4}}, "from PH₃, leaving H₂": {"static": {"r²SCAN": 4.58, "r²SCAN+rVV10": 4.44, "PBEsol": 4.17, "RPBE": 4.18}, "with zero-point energies": {"r²SCAN": 4.39, "r²SCAN+rVV10": 4.25, "PBEsol": 3.99, "RPBE": 4.0}}}, "binding energy, eV": {"static": {"r²SCAN": 2.81, "r²SCAN+rVV10": 2.87, "PBEsol": 3.03, "RPBE": 2.77}, "with zero-point energies": {"r²SCAN": 2.81, "r²SCAN+rVV10": 2.88, "PBEsol": 3.03, "RPBE": 2.78}}, "agreement": "r²SCAN, r²SCAN+rVV10, PBEsol and RPBE put the static binding energy from 2.77 to 3.03 eV, a spread of 9% of r²SCAN's value.", "log₁₀ of the vacancies per host atom that would trap half of the guests": {"100 °C": {"r²SCAN": -38.2, "r²SCAN+rVV10": -39.1, "PBEsol": -41.1, "RPBE": -37.6}, "400 °C": {"r²SCAN": -21.2, "r²SCAN+rVV10": -21.7, "PBEsol": -22.8, "RPBE": -20.8}, "800 °C": {"r²SCAN": -13.3, "r²SCAN+rVV10": -13.6, "PBEsol": -14.3, "RPBE": -13.0}}, "in r²SCAN": {"form": "The guest lies 0.72 Å from the nearest site, which is one of Ti. Site with no atom of its own within 0.7 Å: Ti (0.7 Å from the guest).", "guest's nearest atoms' distances, Å": {"Si": [2.3, 2.3, 2.31, 2.31, 2.78, 2.78, 2.78, 2.78]}, "guest's Bader charge, e": -1.46, "guest's Bader volume, Å³": 18.2, "quanta of the guest's vibrations, meV": [28, 28, 43], "relaxation volume, Å³": 7.7, "strain energy of the fixed cell, eV": 0.02, "atoms around the guest (x y z from it, Å)": "Si 1.86 -1.36 0.00; Si -1.86 -1.36 0.00; Si 0.00 -1.34 1.88; Si 0.00 -1.34 -1.88; Si -1.70 1.33 -1.76; Si -1.70 1.33 1.76; Si 1.70 1.33 -1.76; Si 1.70 1.33 1.76; Si -1.75 2.89 0.00; Si 1.75 2.89 0.00"}}}, "notes_on_the_results": {"doubts": ["In the lowest interstitial at least one of the host's atoms has left its own site, which may take a high barrier. The values assume that such an atom stays near, though it may go off altogether and leave the guest with a vacancy. By the quicker settings, the guest in the undisturbed crystal lies about 0.9 eV higher, and would have a higher solution energy, a stronger binding to vacancies and perhaps a lower barrier, by up to that much."]}, "run_times": ["a perfect crystal, relaxed in r²SCAN in VASP, 4 runs (2 to 6 atoms): 74 to 1,802 s each on 32 vCPUs (AMD EPYC, Intel Xeon).", "a perfect crystal, relaxed in PBEsol in VASP, 3 runs (2 to 6 atoms): 35 to 1,110 s each on 32 vCPUs (AMD EPYC).", "a perfect crystal, relaxed in RPBE in VASP, 3 runs (2 to 6 atoms): 33 to 1,062 s each on 32 vCPUs (AMD EPYC, Intel Xeon).", "a perfect crystal, relaxed in r²SCAN+rVV10 in VASP, 3 runs (2 to 6 atoms): 77 to 1,292 s each on 32 vCPUs (AMD EPYC, Intel Xeon).", "a reference gas, relaxed in r²SCAN in VASP, with its vibrations, 3 runs (2 to 4 atoms): 186 to 377 s each on 16 vCPUs (AMD EPYC).", "a reference gas, relaxed in PBEsol in VASP, with its vibrations, 3 runs (2 to 4 atoms): 65 to 195 s each on 16 vCPUs (AMD EPYC, Intel Xeon).", "a reference gas, relaxed in RPBE in VASP, with its vibrations, 3 runs (2 to 4 atoms): 90 to 153 s each on 16 vCPUs (AMD EPYC).", "a reference gas, relaxed in r²SCAN+rVV10 in VASP, with its vibrations, 3 runs (2 to 4 atoms): 446 to 859 s each on 16 vCPUs (AMD EPYC).", "single points in r²SCAN and r²SCAN+rVV10 in VASP, with Bader charges by critic2, and r²SCAN's levels on the fine mesh, 14 runs (119 to 121 atoms): 2,997 to 9,380 s each on 32 vCPUs (AMD EPYC, Intel Xeon).", "a PBEsol single point in VASP, on the coarse mesh, 14 runs (119 to 121 atoms): 570 to 1,267 s each on 16 vCPUs (AMD EPYC, Intel Xeon).", "a RPBE single point in VASP, on the coarse mesh, 14 runs (119 to 121 atoms): 648 to 1,958 s each on 16 vCPUs (AMD EPYC, Intel Xeon).", "a search for forms and paths with the learned potential PET-OMat-S 1.0, which only proposes structures (121 atoms): 1,052 s on 8 vCPUs (AMD EPYC).", "a search for forms and paths with the learned potential PET-MAD-S 1.6, which only proposes structures (121 atoms): 1,231 s on 8 vCPUs (AMD EPYC).", "the choice of the next runs, with any further paths from the learned potential PET-OMat-S 1.0, 18 runs: 2 to 194 s each on 4 vCPUs (AMD EPYC, Intel Xeon).", "a r²SCAN single point in VASP, to screen a proposed structure, 109 runs (119 to 121 atoms): 472 to 1,849 s each on 16 vCPUs (AMD EPYC, Intel Xeon).", "a r²SCAN relaxation in VASP, with the guest's force constants, 18 runs (120 to 121 atoms): 1,731 to 4,222 s each on 32 vCPUs (AMD EPYC, Intel Xeon).", "a r²SCAN search for a saddle in VASP, with the guest's force constants and a descent to its ends, 10 runs (121 atoms): 2,495 to 11,018 s each on 32 vCPUs (AMD EPYC, Intel Xeon).", "a r²SCAN search for a saddle in VASP, from an elastic band, with the guest's force constants and a descent to its ends (121 atoms): 11,834 s on 32 vCPUs (AMD EPYC).", "PBEsol single points in VASP, with and without spin, 4 runs (120 to 121 atoms): 1,546 to 1,915 s each on 16 vCPUs (AMD EPYC).", "a search for single sites' forms with the learned potential PET-MAD-S 1.6, which only proposes structures, 2 runs (119 atoms): 525 to 551 s each on 4 vCPUs (AMD EPYC).", "a search for single sites' forms with the learned potential PET-OMat-S 1.0, which only proposes structures, 2 runs (119 atoms): 313 to 382 s each on 4 vCPUs (AMD EPYC).", "a r²SCAN relaxation in VASP, 2 runs (119 atoms): 767 to 2,334 s each on 32 vCPUs (AMD EPYC, Intel Xeon).", "a search for the guest's forms at a vacancy with the learned potential PET-OMat-S 1.0, which only proposes structures, 4 runs (120 atoms): 138 to 349 s each on 8 vCPUs (AMD EPYC, Intel Xeon).", "a search for the guest's forms at a vacancy with the learned potential PET-MAD-S 1.6, which only proposes structures, 2 runs (120 atoms): 209 to 268 s each on 8 vCPUs (AMD EPYC, Intel Xeon)."]}